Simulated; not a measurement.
{"material": "Amm2 BaTiO₃(010) on I4/mmm Bi₂O₂Se(103)", "family": "junctions of semiconductors and insulators", "design": {"substrate": "Bi2O2Se", "film": "BaTiO3 Amm2", "fit": 1}, "method": "One abrupt interface between two stoichiometric slabs in vacuum, at 0 K, with the film strained to the substrate. Indices are on the axes of each space group's standard setting. Each crystal was relaxed beforehand in r²SCAN+rVV10 in VASP. The learned potential PET-MAD ranked its faces and endings, and with D3 chose the arrangement, and but for magnetic metals and some other magnets set the film's thinning and inner displacements and each slab's far face, which DFT holds as they are. r²SCAN+rVV10 in our DFT code (PAW, 480 eV, dipole correction) relaxed up to 6 Å on each side of the interface, and the same atoms of each slab alone, for up to three pairs of endings. The values are those of the pair with the highest work of separation less the cost of its two cuts, which is the potential's less what the bare slabs gain in DFT. Band edges are those of the unstrained bulk crystals in HSE06, plus any spin–orbit shift, lined up by the atoms' potentials in each slab's middle, and followed to the interface along any field there. The spin–orbit shifts of Bi₂O₂Se are HSE06's own, on that build. They're how far the whole zone's edges move, against the mean potential, when the coupling is turned on. The spin–orbit shifts of BaTiO₃ are from r²SCAN in VASP.", "check_against_measurements": {"summary": "The valence offsets were compared with published measurements on 103 pairs, whatever face was measured, and the conduction offsets on 40, many of them derived from measured gaps. They were 0.91 and 0.93 eV off (root mean square). Half of the valence offsets were within 0.38 eV, but 19 missed by over 1 eV, and the worst by 3.9 eV. Sorted afterwards, those with a face that is said to be made neutral by a partly filled plane, or with a warning of a field, did no better than predicting no change, and those with a gap of over 6 eV were about 1.2 eV off. The work and the dipole are unchecked. About a fifth of the library was added after this comparison: most of its magnets, ordered alloys and semimetals, every crystal of over 24 atoms, and those with Pr, Nd or a noble gas.", "properties": {"valence offset": {"bar": "missed, with a mean error in a change of 0.92 eV, against a bar of 0.35 and 1.76 for predicting no change", "least_change_taken_as_resolved": "0.95 eV"}, "conduction offset": {"bar": "missed, with a mean error in a change of 0.70 eV, against a bar of 0.35 and 1.42 for predicting no change", "least_change_taken_as_resolved": "0.95 eV"}}}, "known_limit": "Our DFT code often warns that a k-mesh, which is shifted off Γ, lacks the crystal's symmetry. For 107 bulk crystals with that warning, the HSE06 gaps were within 0.1 eV of VASP's. Its effect on the slabs is untested.", "warnings": ["Nothing tests how far the two crystals would react in time, or whether this interface could be grown. Other faces, endings or oxygen contents can give very different values."], "caution": "Some of these results are doubtful; see the notes after them.", "substrate": {"formula": "Bi2O2Se", "space_group": "I4/mmm", "lattice_lengths_A": [3.884, 3.884, 12.224], "face": "(103)", "cells_in_the_ending": 1, "outer_planes_before_relaxing": "O, BiSe at 0.6 Å, Bi at 0.9 Å, O at 1.4 Å", "on_the_relaxed_bare_face": "each element's outermost atom lies at a depth of 0.0 Å for O, 0.6 Å for Bi and 0.8 Å for Se", "hse06_gap_eV": 0.86, "r2scan_rvv10_gap_without_spin_orbit_coupling_eV": 0.85, "spin_orbit_coupling_included": true, "bare_ionisation_energy_eV": 5.48, "bare_electron_affinity_eV": 4.62}, "film": {"formula": "BaTiO3", "space_group": "Amm2", "lattice_lengths_A": [3.972, 5.668, 5.683], "face": "(010)", "cells_in_the_ending": 1, "outer_planes_before_relaxing": "O, BaTiO at 1.4 Å, O₂ at 2.8 Å (the cut goes through a plane of O₂, and leaves it partly filled, with O)", "on_the_relaxed_bare_face": "each element's outermost atom lies at a depth of 0.0 Å for O, 1.1 Å for Ba and 1.2 Å for Ti", "note": "The lattice lengths are the unstrained crystal's, and the bare levels the strained film's.", "hse06_gap_eV": 3.52, "r2scan_rvv10_gap_without_spin_orbit_coupling_eV": 2.44, "spin_orbit_coupling_included": true, "bare_ionisation_energy_eV": 7.06, "bare_electron_affinity_eV": 3.55}, "fit": "3 cells of BaTiO₃(010) on 2 of Bi₂O₂Se(103), with [100] along [010], in 65.6 Å² and 185 atoms; the film is strained by −0.9% and −2.2% in the plane and +1.5% along its normal", "values": {"valence_offset_eV": -1.73, "conduction_offset_eV": 0.93, "work_of_separation_J_per_m2": 1.18, "shortest_distance_across_A": 1.85, "interface_dipole_eV": -0.15, "alignment": "straddling (type I), with the lower conduction edge in Bi₂O₂Se and the higher valence edge in Bi₂O₂Se"}, "standard_errors": {}, "definitions": {"valence_offset_eV": "The film's valence edge less the substrate's.", "conduction_offset_eV": "The film's conduction edge less the substrate's.", "work_of_separation_J_per_m2": "The energy to part the interface into two relaxed slabs, with the film still strained.", "shortest_distance_across_A": "The shortest distance between an atom of the substrate and one of the film.", "interface_dipole_eV": "How far joining raises the film's levels against the substrate's, from where a common vacuum level puts them."}, "search": ["the learned potential PET-MAD, with D3's dispersion, relaxed 32 placings, and has a work of separation of 1.18 J/m² for this one", "Bi₂O₂Se ends, before relaxing and in one cell of its face, in O, BiSe at 0.6 Å, Bi at 0.9 Å, O at 1.4 Å", "BaTiO₃ ends, before relaxing and in one cell of its face, in O, BaTiO at 1.4 Å, O₂ at 2.8 Å (the cut goes through a plane of O₂, and leaves it partly filled, with O)"], "other_endings": [], "bonding": "shortest distance across 1.85 Å (Ti–O, the film's atom first); contacts within 1.17 times their covalent radii and 0.7 Å of both atoms' shortest: Ti–O 1.5 per nm² at 1.85 Å, O–Bi 3.0 per nm² at 2.17–2.32 Å, Ba–O 1.5 per nm² at 2.73 Å, Ba–Se 3.0 per nm² at 3.35–3.66 Å", "structure": {"cell_A": [[3.884, 0.0, 0.0], [0.0, 16.889, 0.0], [0.0, 0.0, 56.0]], "symbols": "O Bi Se Bi O O Bi Se Bi O O Bi Se Bi O O Bi Se Bi O O Bi Se Bi O O Bi Se Bi O O Bi Se Bi O O Bi Se Bi O O Bi Se Bi O O Bi Se Bi O O Bi Se Bi O O Bi Se Bi O O Bi Se Bi O O Bi Se Bi O O Bi Se Bi O O Bi Se Bi O O Ba Ti O O O Ba Ti O O O Ba Ti O O O Ba Ti O O O Ba Ti O O O Ba Ti O O O Ba Ti O O O Ba Ti O O O Ba Ti O O O Ba Ti O O O Ba Ti O O O Ba Ti O O O Ba Ti O O O Ba Ti O O O Ba Ti O O O Ba Ti O O O Ba Ti O O O Ba Ti O O O Ba Ti O O O Ba Ti O O O Ba Ti O O", "substrate_atoms": 80, "positions_from_the_learned_potential_A": [[1.91, 6.69, 6.84], [1.92, 4.45, 7.37], [3.87, 1.99, 7.64], [3.8, 7.52, 7.67], [3.86, 5.38, 8.18], [1.93, 4.14, 9.57], [1.94, 1.85, 9.97], [1.97, 7.63, 10.2], [3.87, 4.98, 10.52], [3.88, 2.8, 10.99], [1.94, 1.41, 12.35], [3.88, 7.6, 12.89], [1.94, 4.96, 13.05], [3.88, 2.32, 13.22], [3.88, 0.07, 13.76], [3.88, 7.17, 15.16], [3.88, 4.92, 15.7], [1.94, 2.28, 15.87], [1.94, 8.08, 16.03], [1.94, 5.83, 16.57], [3.88, 4.49, 17.97], [3.88, 2.24, 18.51], [3.88, 8.04, 18.68], [1.94, 5.4, 18.84], [1.94, 3.15, 19.38], [3.88, 1.81, 20.79], [1.94, 8.0, 21.32], [3.88, 5.36, 21.49], [1.94, 2.72, 21.66], [1.94, 0.47, 22.19], [1.96, 7.61, 23.6], [1.99, 5.31, 24.28], [3.87, 2.56, 24.21], [1.92, 0.11, 24.39], [0.03, 6.29, 24.95], [2.09, 4.8, 26.51], [3.67, 2.82, 27.18], [1.82, 0.85, 27.44], [3.77, 6.23, 27.27], [3.66, 2.81, 29.43], [3.86, 15.13, 6.84], [3.86, 12.89, 7.37], [1.93, 10.44, 7.64], [1.86, 15.97, 7.67], [1.92, 13.82, 8.18], [3.88, 12.58, 9.57], [3.88, 10.29, 9.97], [0.03, 16.08, 10.2], [1.93, 13.43, 10.52], [1.93, 11.24, 10.99], [3.88, 9.85, 12.35], [1.94, 16.04, 12.89], [3.88, 13.4, 13.05], [1.94, 10.76, 13.22], [1.94, 8.51, 13.76], [1.94, 15.61, 15.16], [1.94, 13.36, 15.7], [3.88, 10.72, 15.87], [3.88, 16.53, 16.03], [3.88, 14.27, 16.57], [1.94, 12.93, 17.97], [1.94, 10.68, 18.51], [1.94, 16.49, 18.68], [3.88, 13.85, 18.84], [3.88, 11.59, 19.38], [1.94, 10.25, 20.79], [3.88, 16.44, 21.32], [1.94, 13.81, 21.49], [3.88, 11.17, 21.66], [3.88, 8.91, 22.19], [3.87, 16.02, 23.62], [3.84, 13.79, 24.25], [1.94, 11.09, 24.32], [0.02, 8.58, 24.4], [1.91, 14.73, 25.09], [3.81, 13.45, 26.51], [3.77, 11.2, 27.27], [2.01, 8.36, 27.38], [1.97, 14.31, 27.43], [1.86, 12.19, 27.85], [3.67, 5.61, 49.16], [1.73, 7.0, 48.09], [3.67, 4.4, 47.9], [1.73, 4.0, 48.01], [3.67, 5.53, 46.49], [3.67, 2.65, 46.56], [1.73, 4.18, 45.07], [3.67, 1.47, 45.12], [1.73, 6.93, 45.11], [3.67, 2.69, 43.69], [3.67, 5.51, 43.64], [1.73, 7.03, 42.23], [3.67, 4.3, 42.23], [1.73, 4.12, 42.23], [3.67, 5.51, 40.81], [3.67, 2.69, 40.77], [1.73, 4.21, 39.35], [3.67, 1.48, 39.35], [1.73, 6.94, 39.35], [3.67, 2.69, 37.94], [3.67, 5.51, 37.89], [1.73, 7.03, 36.48], [3.67, 4.3, 36.48], [1.73, 4.12, 36.47], [3.68, 5.56, 35.1], [3.67, 2.71, 35.01], [1.73, 4.2, 33.6], [3.67, 1.48, 33.57], [1.74, 7.0, 33.66], [3.67, 2.72, 32.23], [3.67, 5.63, 32.28], [1.74, 6.95, 30.76], [3.68, 4.21, 30.63], [1.72, 4.19, 30.9], [3.65, 5.66, 29.5], [3.67, 16.87, 49.16], [1.73, 1.37, 48.09], [3.67, 15.66, 47.9], [1.73, 15.26, 48.01], [3.67, 16.78, 46.49], [3.67, 13.91, 46.56], [1.73, 15.44, 45.07], [3.67, 12.73, 45.12], [1.73, 1.3, 45.11], [3.67, 13.95, 43.69], [3.67, 16.77, 43.64], [1.73, 1.4, 42.23], [3.67, 15.56, 42.23], [1.73, 15.38, 42.23], [3.67, 16.77, 40.81], [3.67, 13.95, 40.77], [1.73, 15.47, 39.35], [3.67, 12.74, 39.35], [1.73, 1.31, 39.35], [3.67, 13.95, 37.94], [3.67, 16.77, 37.89], [1.73, 1.4, 36.48], [3.67, 15.56, 36.48], [1.73, 15.38, 36.47], [3.67, 16.76, 35.07], [3.68, 13.98, 34.97], [1.73, 15.5, 33.6], [3.65, 12.67, 33.69], [1.73, 1.29, 33.61], [3.68, 13.97, 32.12], [3.67, 16.84, 32.05], [1.73, 1.42, 30.73], [3.67, 15.28, 30.84], [1.72, 15.52, 30.7], [3.65, 14.3, 29.26], [3.67, 11.24, 49.16], [1.73, 12.63, 48.09], [3.67, 10.03, 47.9], [1.73, 9.63, 48.01], [3.67, 11.16, 46.49], [3.67, 8.28, 46.56], [1.73, 9.81, 45.07], [3.67, 7.1, 45.12], [1.73, 12.56, 45.11], [3.67, 8.32, 43.69], [3.67, 11.14, 43.64], [1.73, 12.66, 42.23], [3.67, 9.93, 42.23], [1.73, 9.75, 42.23], [3.67, 11.14, 40.81], [3.67, 8.32, 40.77], [1.73, 9.84, 39.35], [3.67, 7.11, 39.35], [1.73, 12.56, 39.35], [3.67, 8.32, 37.94], [3.67, 11.14, 37.89], [1.73, 12.66, 36.48], [3.67, 9.93, 36.48], [1.73, 9.75, 36.47], [3.68, 11.23, 35.05], [3.68, 8.43, 35.04], [1.73, 9.77, 33.68], [3.67, 6.99, 33.58], [1.75, 12.59, 33.57], [3.7, 8.35, 32.15], [3.69, 11.2, 32.18], [1.74, 12.55, 30.55], [3.66, 9.9, 30.94], [1.77, 9.66, 30.84], [3.74, 10.94, 29.42]], "relaxed_positions_A": [[1.91, 6.69, 6.84], [1.92, 4.45, 7.37], [3.87, 1.99, 7.64], [3.8, 7.52, 7.67], [3.86, 5.38, 8.18], [1.93, 4.14, 9.57], [1.94, 1.85, 9.97], [1.97, 7.63, 10.2], [3.87, 4.98, 10.52], [3.88, 2.8, 10.99], [1.94, 1.41, 12.35], [3.88, 7.6, 12.89], [1.94, 4.96, 13.05], [3.88, 2.32, 13.22], [3.88, 0.07, 13.76], [3.88, 7.17, 15.16], [3.88, 4.92, 15.7], [1.94, 2.28, 15.87], [1.94, 8.08, 16.03], [1.94, 5.83, 16.57], [3.88, 4.49, 17.97], [3.88, 2.24, 18.51], [3.88, 8.04, 18.68], [1.94, 5.4, 18.84], [1.94, 3.15, 19.38], [3.88, 1.81, 20.79], [1.94, 8.0, 21.32], [3.88, 5.36, 21.49], [1.94, 2.72, 21.66], [1.94, 0.47, 22.19], [1.96, 7.61, 23.61], [1.97, 5.32, 24.29], [3.88, 2.54, 24.24], [1.92, 0.12, 24.39], [0.02, 6.28, 24.96], [2.04, 4.82, 26.51], [3.65, 2.78, 27.2], [1.78, 0.81, 27.46], [3.82, 6.19, 27.28], [3.67, 2.81, 29.45], [3.86, 15.13, 6.84], [3.86, 12.89, 7.37], [1.93, 10.44, 7.64], [1.86, 15.97, 7.67], [1.92, 13.82, 8.18], [3.88, 12.58, 9.57], [3.88, 10.29, 9.97], [0.03, 16.08, 10.2], [1.93, 13.43, 10.52], [1.93, 11.24, 10.99], [3.88, 9.85, 12.35], [1.94, 16.04, 12.89], [3.88, 13.4, 13.05], [1.94, 10.76, 13.22], [1.94, 8.51, 13.76], [1.94, 15.61, 15.16], [1.94, 13.36, 15.7], [3.88, 10.72, 15.87], [3.88, 16.53, 16.03], [3.88, 14.27, 16.57], [1.94, 12.93, 17.97], [1.94, 10.68, 18.51], [1.94, 16.49, 18.68], [3.88, 13.85, 18.84], [3.88, 11.59, 19.38], [1.94, 10.25, 20.79], [3.88, 16.44, 21.32], [1.94, 13.81, 21.49], [3.88, 11.17, 21.66], [3.88, 8.91, 22.19], [3.87, 16.02, 23.62], [3.84, 13.79, 24.26], [1.94, 11.08, 24.33], [0.01, 8.58, 24.4], [1.91, 14.71, 25.1], [3.81, 13.45, 26.53], [3.77, 11.22, 27.29], [2.0, 8.32, 27.39], [1.95, 14.31, 27.43], [1.85, 12.19, 27.86], [3.68, 5.6, 49.18], [1.74, 7.0, 48.11], [3.68, 4.4, 47.92], [1.74, 3.99, 48.03], [3.68, 5.52, 46.51], [3.68, 2.64, 46.58], [1.74, 4.18, 45.09], [3.68, 1.47, 45.14], [1.74, 6.92, 45.13], [3.68, 2.69, 43.71], [3.68, 5.5, 43.66], [1.74, 7.02, 42.25], [3.68, 4.29, 42.25], [1.74, 4.11, 42.25], [3.68, 5.5, 40.84], [3.68, 2.69, 40.79], [1.74, 4.21, 39.37], [3.68, 1.48, 39.37], [1.74, 6.93, 39.37], [3.68, 2.69, 37.96], [3.68, 5.5, 37.91], [1.74, 7.02, 36.5], [3.68, 4.29, 36.5], [1.74, 4.11, 36.5], [3.68, 5.56, 35.12], [3.68, 2.71, 35.04], [1.74, 4.2, 33.63], [3.68, 1.47, 33.59], [1.74, 7.0, 33.68], [3.67, 2.72, 32.25], [3.68, 5.63, 32.3], [1.74, 6.95, 30.77], [3.67, 4.22, 30.65], [1.73, 4.19, 30.92], [3.66, 5.66, 29.53], [3.68, 16.86, 49.18], [1.74, 1.37, 48.11], [3.68, 15.66, 47.92], [1.74, 15.25, 48.03], [3.68, 16.78, 46.51], [3.68, 13.9, 46.58], [1.74, 15.44, 45.09], [3.68, 12.73, 45.14], [1.74, 1.29, 45.13], [3.68, 13.95, 43.71], [3.68, 16.76, 43.66], [1.74, 1.39, 42.25], [3.68, 15.55, 42.25], [1.74, 15.37, 42.25], [3.68, 16.76, 40.84], [3.68, 13.94, 40.79], [1.74, 15.47, 39.37], [3.68, 12.74, 39.37], [1.74, 1.3, 39.37], [3.68, 13.95, 37.96], [3.68, 16.76, 37.91], [1.74, 1.39, 36.5], [3.68, 15.55, 36.5], [1.74, 15.37, 36.5], [3.68, 16.76, 35.09], [3.68, 13.98, 35.0], [1.74, 15.5, 33.62], [3.66, 12.67, 33.7], [1.73, 1.3, 33.64], [3.68, 13.97, 32.15], [3.67, 16.85, 32.08], [1.73, 1.42, 30.75], [3.69, 15.28, 30.87], [1.73, 15.51, 30.73], [3.66, 14.29, 29.29], [3.68, 11.23, 49.18], [1.74, 12.63, 48.11], [3.68, 10.03, 47.92], [1.74, 9.62, 48.03], [3.68, 11.15, 46.51], [3.68, 8.27, 46.58], [1.74, 9.81, 45.09], [3.68, 7.1, 45.14], [1.74, 12.55, 45.13], [3.68, 8.32, 43.71], [3.68, 11.13, 43.66], [1.74, 12.65, 42.25], [3.68, 9.92, 42.25], [1.74, 9.74, 42.25], [3.68, 11.13, 40.84], [3.68, 8.32, 40.79], [1.74, 9.84, 39.37], [3.68, 7.11, 39.37], [1.74, 12.56, 39.37], [3.68, 8.32, 37.96], [3.68, 11.13, 37.91], [1.74, 12.65, 36.5], [3.68, 9.92, 36.5], [1.74, 9.74, 36.5], [3.68, 11.23, 35.08], [3.68, 8.42, 35.07], [1.74, 9.76, 33.7], [3.68, 7.0, 33.6], [1.75, 12.6, 33.6], [3.69, 8.35, 32.18], [3.69, 11.2, 32.2], [1.75, 12.56, 30.56], [3.68, 9.91, 30.96], [1.76, 9.67, 30.87], [3.74, 10.96, 29.44]], "largest_force_eV_per_A": 0.026}, "notes_on_the_results": {"warnings": ["In the slab of BaTiO₃, the elements' potentials have shifted from the bulk's by amounts that differ by 0.32 eV, and their mean places its edges.", "BaTiO₃'s bare levels, and so the dipole, are those of its partly filled plane, and may be far from a real surface's. So may the line-up, where the crystals hardly bond.", "The joined cell has rearranged, moving an atom of Se in Bi₂O₂Se by 2.3 Å and an atom of O in BaTiO₃ by 2.5 Å, and another search could end elsewhere.", "The crystals have begun to react or mix, and the values include that. These atoms have lost at least half of their shortest bonds to their own crystal, and are bonded to the other: 1 O of Bi₂O₂Se (from Bi to Ti).", "The comparison with measurements had no search of the whole zone, and took every spin–orbit shift from r²SCAN, so it doesn't test how the edges of Bi₂O₂Se are found here."]}, "run_times": ["structure search with the learned potential PET-MAD and D3 (185 atoms): 1,170 s on 16 vCPUs (AMD EPYC).", "r²SCAN+rVV10 potentials and edges of a bulk crystal in our DFT code, 2 runs (5 atoms): 5 to 17 s each on 16 vCPUs (AMD EPYC, Intel Xeon).", "HSE06 band edges of a bulk crystal in our DFT code, 2 runs (5 atoms): 6 to 19 s each on 16 vCPUs (AMD EPYC, Intel Xeon).", "r²SCAN+rVV10 relaxation of a slab in our DFT code, 3 runs (80 to 185 atoms): 93 to 1,235 s each on 16 vCPUs (AMD EPYC).", "r²SCAN+rVV10 single point of a slab in our DFT code, 3 runs (80 to 185 atoms): 57 to 599 s each on 16 vCPUs (AMD EPYC, Intel Xeon).", "HSE06 band edges of Bi₂O₂Se, at listed points and over the zone, in our DFT code (5 atoms): 14 s on 16 vCPUs (AMD EPYC).", "HSE06 band edges of Bi₂O₂Se over the zone, without and with spin–orbit coupling, each started from r²SCAN, in our DFT code (5 atoms): 34 s on 16 vCPUs (Intel Xeon).", "HSE06 band edges of BaTiO₃, at listed points and over the zone, in our DFT code (5 atoms): 12 s on 16 vCPUs (Intel Xeon)."]}